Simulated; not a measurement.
{"series": "Adsorption of SiMe3(OH) on α-Al₂O₃(0001)", "what_changes": "how the surface is ended", "about": "These values are gathered from the members' own records, and the series may have further members that aren't given here. A pair of members is compared in the methods that have both. The methods disagree on it if two put it in opposite orders, each by more than any stated margin, and it's otherwise too close to tell if one is within that margin. Signs are counted likewise. A percentage is null where the mean size is within the margin. Agreement between methods doesn't show that they're right.", "quantities": [{"quantity": "adsorption energy, in eV", "methods_and_checks": ["Plane-wave PAW DFT, with one adsorbate in a periodic slab's cell. A learned potential proposed the poses, r²SCAN+rVV10 relaxed the best, and the other functionals took its lowest structure, which they relaxed again on metals and left as it was elsewhere, so another form may be lower in them. Each value is for the lowest structure found in which the adsorbate stays whole, counted from the clean slab and the free adsorbate, and is negative for binding. A member that reacted in every start, or in effect in its lowest structure, is missing. Reactions weren't searched for and no barrier was calculated, so a member with no remark on a lower product may be only metastable too. Members can also differ in their cell, as each one's coverage shows, and unlike surfaces in their slab's thickness and in how fully they're ended."], "members": [{"member": "bare α-Al₂O₃(0001)", "note": "0.7 per nm²; O bonded to the surface's Al at 1.88 Å; the search also met a lower product of a reaction, at -2.04 eV in r²SCAN+rVV10; its class is unchecked against measurements", "r²SCAN+rVV10": -1.89, "rev-vdW-DF2": -1.72, "RPBE-D3": -1.72, "HSE06-D3": -2.04, "ωB97M-V": -1.92}, {"member": "fluorinated α-Al₂O₃(0001), with 15.3 bridging F per nm²", "note": "0.7 per nm²; no bond to the surface; its class is unchecked against measurements", "r²SCAN+rVV10": -0.37, "rev-vdW-DF2": -0.31, "RPBE-D3": -0.35, "HSE06-D3": -0.44, "ωB97M-V": -0.39}, {"member": "hydroxylated α-Al₂O₃(0001), with 15.3 bridging OH per nm²", "note": "0.7 per nm²; hydrogen-bonded; its class is unchecked against measurements", "r²SCAN+rVV10": -0.94, "rev-vdW-DF2": -0.88, "RPBE-D3": -0.92, "HSE06-D3": -1.0, "ωB97M-V": -0.91}], "agreement": {"margin": 0.05, "all methods": {"on_each_member's_sign": {"agree": 3, "disagree": 0}, "on_each_pair's_order": {"agree": 3, "disagree": 0}}, "rev-vdW-DF2 against r²SCAN+rVV10": {"on_each_member's_sign": {"agree": 3, "disagree": 0}, "on_each_pair's_order": {"agree": 3, "disagree": 0}, "mean_difference": 0.0967, "mean_absolute_difference_as_percent_of_the_mean_size": 9.1, "mean_absolute_difference_in_changes_between_members_as_percent_of_their_mean_size": 7.2}, "RPBE-D3 against r²SCAN+rVV10": {"on_each_member's_sign": {"agree": 3, "disagree": 0}, "on_each_pair's_order": {"agree": 3, "disagree": 0}, "mean_difference": 0.07, "mean_absolute_difference_as_percent_of_the_mean_size": 6.6, "mean_absolute_difference_in_changes_between_members_as_percent_of_their_mean_size": 9.9}, "HSE06-D3 against r²SCAN+rVV10": {"on_each_member's_sign": {"agree": 3, "disagree": 0}, "on_each_pair's_order": {"agree": 3, "disagree": 0}, "mean_difference": -0.0933, "mean_absolute_difference_as_percent_of_the_mean_size": 8.8, "mean_absolute_difference_in_changes_between_members_as_percent_of_their_mean_size": 5.9}, "ωB97M-V against r²SCAN+rVV10": {"on_each_member's_sign": {"agree": 3, "disagree": 0}, "on_each_pair's_order": {"agree": 3, "disagree": 0}, "mean_difference": -0.00667, "mean_absolute_difference_as_percent_of_the_mean_size": 2.5, "mean_absolute_difference_in_changes_between_members_as_percent_of_their_mean_size": 3.9}}}]}